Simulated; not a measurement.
{"series": "Selective deposition: each precursor on a layer of SiPh(OMe)₃ [trimethoxy(phenyl)silane] on bare W(110)", "what_changes": "the precursor", "about": "These values are gathered from the members' own records, and the series may have further members that aren't given here. A pair of members is compared in the methods that have both. The methods disagree on it if two put it in opposite orders, each by more than any stated margin, and it's otherwise too close to tell if one is within that margin. Signs are counted likewise. A percentage is null where the mean size is within the margin. Agreement between methods doesn't show that they're right.", "quantities": [{"quantity": "the whole precursor's adsorption energy on the full layer, in eV", "methods_and_checks": ["Plane-wave PAW DFT on slabs in the DFT code. Learned potentials proposed the structures, r²SCAN+rVV10 converged them, and any other method is a single point on those. Energies have no zero-point terms. Each member has the fastest of its searched reactions, by transition-state theory at 250 °C and 10 Pa, so the sort can change along the series. A product can fall back until its by-product leaves, or until a further step uses it up, which is assumed to take a second. An H atom that splits off an arriving molecule on a metal is assumed not to return. The layer is one packing in a small periodic cell, on an ideal slab, and a missing molecule repeats in every cell. A real layer has a range of gaps, and boundaries and dirt, and can spread aside to make room. A co-reactant can also change it, as by hydrolysing a silane's remaining ligands. So these numbers don't say whether a real film grows. No barrier in a layer has been checked against a measurement. Forty cases on layers were searched again, from another seed and with twice the effort. In r²SCAN+rVV10, 76 bound states moved by 0.06 eV on average (5% of the binding), and three were lower by 0.2 to 0.9 eV. 126 reactions' tops moved by 0.15 eV (13% of their mean distance from the gas's level): 12 were lower by 0.2 to 1.3 eV, and 14 higher by 0.2 to 1.0. So the fastest rate at 250 °C moved over a hundredfold on 17 of 75 faces. Both searches share their potentials and their rules for sites, and can miss the same path. These are calculated steps on ideal slabs, and no forecast of whether or where a film grows, even where the methods agree. A rule that we built on such steps called 22 of 50 published cases of selective deposition rightly (44%), where always saying “no selectivity” gets 25."], "members": [{"member": "Hf(NMe₂)₄ [tetrakis(dimethylamido)hafnium]", "r²SCAN+rVV10": -1.09, "rev-vdW-DF2": -0.94, "optB88-vdW": -1.3}, {"member": "HfCl₄ [hafnium tetrachloride]", "r²SCAN+rVV10": -1.64, "rev-vdW-DF2": -1.33, "optB88-vdW": -1.44}, {"member": "HfCp(NMe₂)₃ [(cyclopentadienyl)tris(dimethylamido)hafnium]", "r²SCAN+rVV10": -1.18, "rev-vdW-DF2": -1.03, "optB88-vdW": -1.41}, {"member": "Mo(CO)₆ [hexacarbonylmolybdenum]", "r²SCAN+rVV10": -0.81, "rev-vdW-DF2": -0.62, "optB88-vdW": -0.86}, {"member": "MoCl₅ [molybdenum pentachloride]", "r²SCAN+rVV10": -3.8, "rev-vdW-DF2": -3.01, "optB88-vdW": -3.24}], "agreement": {"margin": 0.1, "all methods": {"on_each_member's_sign": {"agree": 5, "disagree": 0}, "on_each_pair's_order": {"agree": 8, "disagree": 0, "too_close_to_tell": 2}}, "rev-vdW-DF2 against r²SCAN+rVV10": {"on_each_member's_sign": {"agree": 5, "disagree": 0}, "on_each_pair's_order": {"agree": 9, "disagree": 0, "too_close_to_tell": 1}, "mean_difference": 0.318, "mean_absolute_difference_as_percent_of_the_mean_size": 18.7, "mean_absolute_difference_in_changes_between_members_as_percent_of_their_mean_size": 22.1}, "optB88-vdW against r²SCAN+rVV10": {"on_each_member's_sign": {"agree": 5, "disagree": 0}, "on_each_pair's_order": {"agree": 8, "disagree": 0, "too_close_to_tell": 2}, "mean_difference": 0.054, "mean_absolute_difference_as_percent_of_the_mean_size": 14.7, "mean_absolute_difference_in_changes_between_members_as_percent_of_their_mean_size": 30.5}}}, {"quantity": "the energy of the fastest reaction's top on the full layer, from the reactants, in eV", "methods_and_checks": ["Plane-wave PAW DFT on slabs in the DFT code. Learned potentials proposed the structures, r²SCAN+rVV10 converged them, and any other method is a single point on those. Energies have no zero-point terms. Each member has the fastest of its searched reactions, by transition-state theory at 250 °C and 10 Pa, so the sort can change along the series. A product can fall back until its by-product leaves, or until a further step uses it up, which is assumed to take a second. An H atom that splits off an arriving molecule on a metal is assumed not to return. The layer is one packing in a small periodic cell, on an ideal slab, and a missing molecule repeats in every cell. A real layer has a range of gaps, and boundaries and dirt, and can spread aside to make room. A co-reactant can also change it, as by hydrolysing a silane's remaining ligands. So these numbers don't say whether a real film grows. No barrier in a layer has been checked against a measurement. Forty cases on layers were searched again, from another seed and with twice the effort. In r²SCAN+rVV10, 76 bound states moved by 0.06 eV on average (5% of the binding), and three were lower by 0.2 to 0.9 eV. 126 reactions' tops moved by 0.15 eV (13% of their mean distance from the gas's level): 12 were lower by 0.2 to 1.3 eV, and 14 higher by 0.2 to 1.0. So the fastest rate at 250 °C moved over a hundredfold on 17 of 75 faces. Both searches share their potentials and their rules for sites, and can miss the same path. These are calculated steps on ideal slabs, and no forecast of whether or where a film grows, even where the methods agree. A rule that we built on such steps called 22 of 50 published cases of selective deposition rightly (44%), where always saying “no selectivity” gets 25."], "members": [{"member": "Hf(NMe₂)₄ [tetrakis(dimethylamido)hafnium]", "note": "Hf(NMe₂)₄ → C₈H₂₃HfN₄* + H*, by C–H scission, where the product has changes beyond this equation (1 more C–H bond parted). Somewhere on its path other bonds changed too, or an inhibitor was pushed up.", "r²SCAN+rVV10": -0.29, "rev-vdW-DF2": -0.05, "optB88-vdW": -0.28}, {"member": "HfCl₄ [hafnium tetrachloride]", "note": "HfCl₄ → HfCl₃* + Cl*.", "r²SCAN+rVV10": -1.23, "rev-vdW-DF2": -0.95, "optB88-vdW": -1.06}, {"member": "HfCp(NMe₂)₃ [(cyclopentadienyl)tris(dimethylamido)hafnium]", "note": "HfCp(NMe₂)₃ → C₁₁H₂₂HfN₃* + H*, by C–H scission, where the product has changes beyond this equation (1 more C–H bond parted). Somewhere on its path other bonds changed too, or an inhibitor was pushed up.", "r²SCAN+rVV10": -0.33, "rev-vdW-DF2": -0.11, "optB88-vdW": -0.37}, {"member": "Mo(CO)₆ [hexacarbonylmolybdenum]", "note": "[C₃H₉O₃Si]* + Mo(CO)₆ → [C₃H₉O₃Si]Mo(CO)₅* + CO, where the inhibitor's group is in square brackets. Its top is a constrained structure, and no saddle.", "r²SCAN+rVV10": -0.33, "rev-vdW-DF2": 0.23, "optB88-vdW": 0.25}, {"member": "MoCl₅ [molybdenum pentachloride]", "note": "No further reaction was searched, since in the learned potential the precursor reacts freely with the face itself. The products of scission of its Mo–Cl bond didn't keep their bonds as DFT relaxed them."}], "agreement": {"margin": 0.1, "all methods": {"on_each_member's_sign": {"agree": 2, "disagree": 1, "too_close_to_tell": 1}, "on_each_pair's_order": {"agree": 3, "disagree": 0, "too_close_to_tell": 3}}, "rev-vdW-DF2 against r²SCAN+rVV10": {"on_each_member's_sign": {"agree": 2, "disagree": 1, "too_close_to_tell": 1}, "on_each_pair's_order": {"agree": 3, "disagree": 0, "too_close_to_tell": 3}, "mean_difference": 0.325, "mean_absolute_difference_as_percent_of_the_mean_size": 59.6, "mean_absolute_difference_in_changes_between_members_as_percent_of_their_mean_size": 37.6}, "optB88-vdW against r²SCAN+rVV10": {"on_each_member's_sign": {"agree": 3, "disagree": 1}, "on_each_pair's_order": {"agree": 3, "disagree": 0, "too_close_to_tell": 3}, "mean_difference": 0.18, "mean_absolute_difference_as_percent_of_the_mean_size": 36.7, "mean_absolute_difference_in_changes_between_members_as_percent_of_their_mean_size": 71.6}}}, {"quantity": "the whole precursor's adsorption energy on the layer with one molecule missing, in eV", "methods_and_checks": ["Plane-wave PAW DFT on slabs in the DFT code. Learned potentials proposed the structures, r²SCAN+rVV10 converged them, and any other method is a single point on those. Energies have no zero-point terms. Each member has the fastest of its searched reactions, by transition-state theory at 250 °C and 10 Pa, so the sort can change along the series. A product can fall back until its by-product leaves, or until a further step uses it up, which is assumed to take a second. An H atom that splits off an arriving molecule on a metal is assumed not to return. The layer is one packing in a small periodic cell, on an ideal slab, and a missing molecule repeats in every cell. A real layer has a range of gaps, and boundaries and dirt, and can spread aside to make room. A co-reactant can also change it, as by hydrolysing a silane's remaining ligands. So these numbers don't say whether a real film grows. No barrier in a layer has been checked against a measurement. Forty cases on layers were searched again, from another seed and with twice the effort. In r²SCAN+rVV10, 76 bound states moved by 0.06 eV on average (5% of the binding), and three were lower by 0.2 to 0.9 eV. 126 reactions' tops moved by 0.15 eV (13% of their mean distance from the gas's level): 12 were lower by 0.2 to 1.3 eV, and 14 higher by 0.2 to 1.0. So the fastest rate at 250 °C moved over a hundredfold on 17 of 75 faces. Both searches share their potentials and their rules for sites, and can miss the same path. These are calculated steps on ideal slabs, and no forecast of whether or where a film grows, even where the methods agree. A rule that we built on such steps called 22 of 50 published cases of selective deposition rightly (44%), where always saying “no selectivity” gets 25."], "members": [{"member": "Hf(NMe₂)₄ [tetrakis(dimethylamido)hafnium]", "r²SCAN+rVV10": -2.85, "rev-vdW-DF2": -2.35, "optB88-vdW": -2.5}, {"member": "HfCl₄ [hafnium tetrachloride]", "r²SCAN+rVV10": -3.14, "rev-vdW-DF2": -2.76, "optB88-vdW": -2.77}, {"member": "HfCp(NMe₂)₃ [(cyclopentadienyl)tris(dimethylamido)hafnium]", "r²SCAN+rVV10": -1.8, "rev-vdW-DF2": -1.41, "optB88-vdW": -1.58}, {"member": "Mo(CO)₆ [hexacarbonylmolybdenum]", "r²SCAN+rVV10": -5.23, "rev-vdW-DF2": -4.59, "optB88-vdW": -4.31}, {"member": "MoCl₅ [molybdenum pentachloride]", "r²SCAN+rVV10": -6.9, "rev-vdW-DF2": -6.26, "optB88-vdW": -6.19}], "agreement": {"margin": 0.1, "all methods": {"on_each_member's_sign": {"agree": 5, "disagree": 0}, "on_each_pair's_order": {"agree": 10, "disagree": 0}}, "rev-vdW-DF2 against r²SCAN+rVV10": {"on_each_member's_sign": {"agree": 5, "disagree": 0}, "on_each_pair's_order": {"agree": 10, "disagree": 0}, "mean_difference": 0.51, "mean_absolute_difference_as_percent_of_the_mean_size": 12.8, "mean_absolute_difference_in_changes_between_members_as_percent_of_their_mean_size": 6.1}, "optB88-vdW against r²SCAN+rVV10": {"on_each_member's_sign": {"agree": 5, "disagree": 0}, "on_each_pair's_order": {"agree": 10, "disagree": 0}, "mean_difference": 0.514, "mean_absolute_difference_as_percent_of_the_mean_size": 12.9, "mean_absolute_difference_in_changes_between_members_as_percent_of_their_mean_size": 14.0}}}, {"quantity": "the energy of the fastest reaction's top on the layer with one molecule missing, from the reactants, in eV", "methods_and_checks": ["Plane-wave PAW DFT on slabs in the DFT code. Learned potentials proposed the structures, r²SCAN+rVV10 converged them, and any other method is a single point on those. Energies have no zero-point terms. Each member has the fastest of its searched reactions, by transition-state theory at 250 °C and 10 Pa, so the sort can change along the series. A product can fall back until its by-product leaves, or until a further step uses it up, which is assumed to take a second. An H atom that splits off an arriving molecule on a metal is assumed not to return. The layer is one packing in a small periodic cell, on an ideal slab, and a missing molecule repeats in every cell. A real layer has a range of gaps, and boundaries and dirt, and can spread aside to make room. A co-reactant can also change it, as by hydrolysing a silane's remaining ligands. So these numbers don't say whether a real film grows. No barrier in a layer has been checked against a measurement. Forty cases on layers were searched again, from another seed and with twice the effort. In r²SCAN+rVV10, 76 bound states moved by 0.06 eV on average (5% of the binding), and three were lower by 0.2 to 0.9 eV. 126 reactions' tops moved by 0.15 eV (13% of their mean distance from the gas's level): 12 were lower by 0.2 to 1.3 eV, and 14 higher by 0.2 to 1.0. So the fastest rate at 250 °C moved over a hundredfold on 17 of 75 faces. Both searches share their potentials and their rules for sites, and can miss the same path. These are calculated steps on ideal slabs, and no forecast of whether or where a film grows, even where the methods agree. A rule that we built on such steps called 22 of 50 published cases of selective deposition rightly (44%), where always saying “no selectivity” gets 25."], "members": [{"member": "Hf(NMe₂)₄ [tetrakis(dimethylamido)hafnium]", "note": "Hf(NMe₂)₄ → C₈H₂₃HfN₄* + H*, by C–H scission.", "r²SCAN+rVV10": -2.53, "rev-vdW-DF2": -2.0, "optB88-vdW": -2.04}, {"member": "HfCl₄ [hafnium tetrachloride]", "note": "HfCl₄ → its products* (Hf–Cl parted). It's taken to have no barrier, which DFT didn't test."}, {"member": "HfCp(NMe₂)₃ [(cyclopentadienyl)tris(dimethylamido)hafnium]", "note": "HfCp(NMe₂)₃ → C₁₁H₂₂HfN₃* + H*, by C–H scission.", "r²SCAN+rVV10": -1.44, "rev-vdW-DF2": -1.0, "optB88-vdW": -1.02}, {"member": "Mo(CO)₆ [hexacarbonylmolybdenum]", "note": "Mo(CO)₆ → Mo(CO)₅* + CO*. It's taken to have no barrier, which DFT didn't test."}, {"member": "MoCl₅ [molybdenum pentachloride]", "note": "MoCl₅ → MoCl₄* + Cl*. Somewhere on its path other bonds changed too, or an inhibitor was pushed up.", "r²SCAN+rVV10": -6.76, "rev-vdW-DF2": -6.15, "optB88-vdW": -6.07}], "agreement": {"margin": 0.1, "all methods": {"on_each_member's_sign": {"agree": 3, "disagree": 0}, "on_each_pair's_order": {"agree": 3, "disagree": 0}}, "rev-vdW-DF2 against r²SCAN+rVV10": {"on_each_member's_sign": {"agree": 3, "disagree": 0}, "on_each_pair's_order": {"agree": 3, "disagree": 0}, "mean_difference": 0.527, "mean_absolute_difference_as_percent_of_the_mean_size": 14.7, "mean_absolute_difference_in_changes_between_members_as_percent_of_their_mean_size": 3.2}, "optB88-vdW against r²SCAN+rVV10": {"on_each_member's_sign": {"agree": 3, "disagree": 0}, "on_each_pair's_order": {"agree": 3, "disagree": 0}, "mean_difference": 0.533, "mean_absolute_difference_as_percent_of_the_mean_size": 14.9, "mean_absolute_difference_in_changes_between_members_as_percent_of_their_mean_size": 5.1}}}]}